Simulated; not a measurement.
{"formula": "FrPN2", "space_group": "C2/c", "property": "band gap", "method": {"name": "HSE06, without phonons or spin–orbit coupling, but for the values that name the coupling", "program": "dft", "known_error": "In our tests on crystals other than halides to which it gave 4 to 6 eV, HSE06 missed 14 measured band gaps by 0.4 eV on average, nearly always too narrow, and 28 edges of absorption by as much, either way."}, "notes": ["The change that spin–orbit coupling makes to the gap is from HSE06 made self-consistent with it.", "Coordinates of k are in the reciprocal axes of the conventional cell.", "The remaining notes are on the crystal's structure and ground state.", "Nearly all the compounds of Fr from which the hull is built are copies of like elements' compounds, so a missing competing phase is likelier than usual."], "structure": {"cell": {"a": 6.76, "b": 11.426, "c": 4.549, "beta": 108.72}, "sites": [["Fr", "4e", 0, 0.1557, 0.25], ["P", "4e", 0, 0.5009, 0.25], ["N", "8f", 0.1357, 0.4255, 0.0661]], "relaxed_in": "r²SCAN", "starting_structure": "a guess, made by putting other elements into another crystal's structure, with its cell estimated from like compounds, by learned potentials and a fit to DFT's volumes"}, "values": {"band_gap_eV": 4.08, "gap_type": "direct", "valence_top_at": "Γ", "conduction_bottom_at": "Γ", "least_direct_gap_eV": 4.08, "band_gap_with_spin_orbit_eV": 4.08, "least_direct_gap_with_spin_orbit_eV": 4.08}, "ground_state": {"method": "r²SCAN", "program": "dft", "energy_above_hull_meV_per_atom": 0, "band_gap_eV": 3.4, "band_gap_with_spin_orbit_eV": 3.41, "magnetic_order": "none"}, "notes_on_the_results": {"notes": ["The valence bands are as high at the zone-boundary point k = (0, 1, 0), to within 0.01 eV."]}, "run_times": {"this_property": ["HSE06 single point with band energies, 2 runs (8 atoms): 5 s (24 k-points, bands at 1 k-point) and 15 s (36 k-points, bands at 2 k-points) on 16 vCPUs (Intel Xeon).", "HSE06+SOC single point with band energies (8 atoms, 24 k-points, bands at 1 k-point): 2.5 min on 32 vCPUs (Intel Xeon).", "Together these used 86 vCPU-minutes."]}}